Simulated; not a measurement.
{"material": "amorphous Al₅₀Si₅₀ oxynitride with 12% N", "family": "silicate, aluminate and oxynitride glasses", "design": {"Al": 50, "Mg": 0, "Sr": 0, "La": 0, "Y": 0, "Sc": 0, "Ta": 0, "Ti": 0, "nitrogen": 12}, "nominal_atomic_percent": {"Al": 18.86, "Si": 18.86, "O": 54.8, "N": 7.47}, "method": "One small cell of this glass, which a learned potential quenched from the melt. r²SCAN in the DFT code relaxed the atoms without spin, in a cell whose volume the potential had set, and HSE06 was run on the result. A gap lies between a cell's highest filled and lowest empty levels at Γ, so tail and defect states count. The formation energy is from the elements' crystals and O₂ and N₂ molecules, with no correction. The quench is many orders of magnitude faster than any real melt's, and the glass has no hydrogen or pores, so a deposited film may be denser or lighter. This composition may crystallise, unmix or lose nitrogen when it is really melted.", "check_against_measurements": "None of these values has been checked against measurements.", "atoms_in_the_cell": {"Al": 14, "N": 6, "O": 42, "Si": 15}, "shows_crystalline_order": false, "formation_energy_ev_per_atom": -2.719, "r2scan_gap_ev": 3.859, "hse06_gap_ev": 4.845, "relaxation": {"converged": true, "steps": 8, "energy_change_ev": -0.108, "largest_force_left_ev_per_angstrom": 0.06}, "structure_from_the_learned_potential": {"cubic_cell_side_angstrom": 9.955, "positions_angstrom": {"Al": [[9.092, 5.559, 6.089], [5.291, 0.282, 5.241], [4.709, 2.654, 3.186], [8.637, 1.374, 6.212], [2.679, 6.808, 2.468], [7.763, 6.207, 1.514], [0.139, 7.018, 3.451], [1.523, 3.946, 3.631], [1.02, 3.335, 6.5], [9.216, 8.326, 6.371], [2.164, 9.736, 7.574], [4.997, 4.557, 8.686], [8.943, 3.032, 8.274], [2.73, 6.674, 9.648]], "N": [[3.29, 8.583, 8.61], [8.633, 7.023, 7.65], [8.01, 4.895, 4.692], [9.885, 3.394, 2.779], [4.239, 1.367, 4.361], [3.887, 3.516, 9.761]], "O": [[5.774, 2.0, 1.974], [4.927, 2.928, 7.679], [9.701, 7.114, 5.179], [1.986, 9.946, 0.812], [1.304, 3.561, 0.583], [8.53, 2.2, 4.739], [4.006, 6.08, 8.497], [5.628, 0.541, 6.898], [3.267, 7.784, 1.028], [9.556, 4.409, 7.394], [3.066, 3.427, 2.578], [7.542, 2.279, 7.387], [1.948, 2.683, 4.976], [0.595, 8.744, 7.589], [5.858, 6.216, 5.172], [7.183, 9.705, 1.325], [0.364, 4.346, 5.128], [1.07, 6.695, 9.226], [9.256, 8.606, 9.891], [2.876, 5.559, 1.106], [2.309, 0.169, 5.903], [6.3, 1.376, 9.385], [8.897, 2.851, 0.017], [3.922, 7.582, 6.23], [5.972, 7.71, 7.898], [7.17, 6.987, 0.104], [5.49, 3.863, 4.092], [1.829, 0.725, 3.364], [9.633, 0.047, 2.079], [8.363, 9.694, 5.957], [3.848, 6.982, 3.664], [9.096, 5.229, 1.059], [5.635, 8.735, 4.572], [6.589, 5.132, 8.337], [6.538, 5.714, 2.58], [1.356, 8.157, 2.767], [4.656, 9.951, 0.77], [0.063, 1.948, 7.19], [2.796, 1.201, 8.443], [1.393, 5.75, 3.237], [2.396, 3.669, 7.485], [8.695, 7.587, 2.344]], "Si": [[6.073, 1.722, 7.852], [6.442, 5.137, 4.092], [3.295, 2.706, 8.377], [3.349, 9.227, 0.272], [1.245, 9.733, 2.247], [2.811, 3.935, 1.007], [7.117, 6.679, 8.49], [6.021, 0.827, 0.934], [4.385, 7.567, 7.761], [9.706, 3.734, 1.128], [8.604, 8.983, 1.377], [4.816, 7.389, 4.843], [8.976, 3.617, 4.169], [9.88, 7.673, 8.733], [2.618, 1.194, 4.7]]}}, "structure_relaxed_by_dft": {"cubic_cell_side_angstrom": 9.955, "positions_angstrom": {"Al": [[9.116, 5.505, 6.027], [5.278, 0.255, 5.178], [4.745, 2.653, 3.143], [8.64, 1.36, 6.17], [2.671, 6.8, 2.5], [7.706, 6.192, 1.544], [0.104, 6.975, 3.441], [1.514, 3.899, 3.601], [1.046, 3.322, 6.465], [9.217, 8.305, 6.387], [2.193, 9.751, 7.582], [5.016, 4.579, 8.693], [8.987, 3.022, 8.249], [2.758, 6.716, 9.692]], "N": [[3.292, 8.604, 8.662], [8.641, 7.051, 7.705], [8.033, 4.92, 4.593], [9.892, 3.31, 2.752], [4.246, 1.306, 4.232], [3.888, 3.534, 9.76]], "O": [[5.852, 2.082, 1.913], [4.934, 2.967, 7.664], [9.708, 7.085, 5.196], [1.974, 9.934, 0.863], [1.29, 3.629, 0.54], [8.435, 2.205, 4.72], [4.035, 6.118, 8.545], [5.646, 0.598, 6.81], [3.322, 7.803, 1.086], [9.585, 4.413, 7.371], [3.066, 3.429, 2.546], [7.566, 2.286, 7.373], [2.006, 2.678, 4.967], [0.616, 8.76, 7.597], [5.84, 6.163, 5.215], [7.166, 9.722, 1.293], [0.349, 4.283, 5.089], [1.092, 6.733, 9.274], [9.279, 8.637, 9.909], [2.893, 5.578, 1.122], [2.422, 0.181, 5.922], [6.262, 1.35, 9.331], [8.915, 2.824, 9.943], [3.927, 7.596, 6.275], [5.991, 7.753, 7.918], [7.16, 7.035, 0.145], [5.509, 3.827, 4.11], [1.75, 0.684, 3.427], [9.588, 0.036, 2.119], [8.378, 9.672, 5.945], [3.802, 6.916, 3.745], [9.014, 5.178, 1.094], [5.631, 8.68, 4.585], [6.604, 5.178, 8.371], [6.438, 5.72, 2.577], [1.33, 8.125, 2.767], [4.617, 0.079, 0.834], [0.08, 1.945, 7.129], [2.797, 1.223, 8.45], [1.369, 5.714, 3.226], [2.397, 3.678, 7.479], [8.653, 7.572, 2.35]], "Si": [[6.083, 1.752, 7.802], [6.421, 5.13, 4.086], [3.307, 2.724, 8.373], [3.356, 9.244, 0.332], [1.203, 9.71, 2.282], [2.794, 3.963, 0.995], [7.126, 6.729, 8.529], [6.023, 0.867, 0.907], [4.398, 7.603, 7.804], [9.691, 3.71, 1.118], [8.577, 8.971, 1.384], [4.798, 7.346, 4.885], [8.965, 3.581, 4.128], [9.905, 7.698, 8.753], [2.652, 1.182, 4.677]]}}, "run_times": ["a learned potential's quench at 7 K/ps in LAMMPS, 4 melts to a run, 4 runs (400 to 403 atoms): 3,384 to 3,427 s each on 4 vCPUs (Intel Xeon).", "a learned potential's quench of 6 small cells in LAMMPS (82 atoms): 209 s on 4 vCPUs (AMD EPYC).", "r²SCAN relaxation, 6 runs (77 to 82 atoms): 14 to 99 s each on 16 vCPUs (AMD EPYC, Intel Xeon).", "r²SCAN single point, 6 runs (77 to 82 atoms): 5 to 19 s each on 16 vCPUs (AMD EPYC, Intel Xeon).", "HSE06 single point, 6 runs (77 to 82 atoms): 11 to 22 s each on 16 vCPUs (AMD EPYC, Intel Xeon)."]}